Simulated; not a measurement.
{"formula": "MgAgCd2", "space_group": "Pmmn", "property": "Bader charges", "method": {"name": "r²SCAN, with Bader's analysis of the density", "program": "our DFT code", "known_error": "In our tests on over 100 crystals, our DFT code's and VASP's mean charges of an element differed by 0.01 e in the median, and by about 0.3 e at most, in perchlorates, where our DFT code's match a calculation with all the electrons."}, "notes": ["A Bader charge is not an oxidation state: in a salt it's usually smaller, and in an alloy it also counts how the atoms share the space.", "Our own script averages the atoms' charges, and gives any maximum of the density on a bond between two like atoms of a non-metal or metalloid to those atoms.", "Electrons between the atoms, as in an electride, count as an atom's unless the density has a maximum there."], "caution": "The crystal's structure or ground state is in some doubt; see the notes after the results.", "values": {"mean_charges_e": {"Mg": 1.54, "Ag": -0.78, "Cd": -0.38}, "mean_basin_volumes_Å3": {"Mg": 6.7, "Ag": 24.1, "Cd": 23.5}}, "structure": {"origin_choice": 2, "cell": {"a": 4.838, "b": 6.052, "c": 5.307}, "sites": [["Mg", "2a", 0.25, 0.25, 0.1468], ["Ag", "2b", 0.25, 0.75, 0.1651], ["Cd", "4e", 0.25, 0.5015, 0.6644]], "relaxed_in": "r²SCAN", "starting_structure": "a guess, made by putting other elements into another crystal's structure, and relaxing or resizing it with learned potentials"}, "ground_state": {"method": "r²SCAN", "program": "our DFT code", "energy_above_hull_meV_per_atom": 0, "magnetic_order": "none"}, "notes_on_the_results": {"notes": ["The remaining notes are on the crystal's structure and ground state.", "Learned potentials relaxed some other structures of this formula and put them higher, and DFT didn't calculate them, so one may still be lower."]}, "run_times": {"this_property": ["Our DFT code, r²SCAN single point with Bader charges (8 atoms, 560 k-points): 43 s on 4 vCPUs (Intel Xeon)."]}}